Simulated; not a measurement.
{"formula": "RbCu2AuS2", "space_group": "C2/m", "property": "band gap", "method": {"name": "HSE06, without phonons or spin–orbit coupling, but for the values that name the coupling", "program": "dft", "known_error": "In our tests on 80 compounds of Cu or Ag, HSE06 missed the measured gap by 0.35 eV on average, and was usually too narrow."}, "notes": ["The change that spin–orbit coupling makes to the gap is from HSE06 made self-consistent with it.", "Coordinates of k are in the reciprocal axes of the conventional cell."], "values": {"band_gap_eV": 2.21, "gap_type": "indirect", "valence_top_at": "zone-boundary point k = (0, 0, 0.5)", "conduction_bottom_at": "Γ", "least_direct_gap_eV": 2.63, "least_direct_gap_at": "Γ", "band_gap_with_spin_orbit_eV": 2.13, "least_direct_gap_with_spin_orbit_eV": 2.52}, "structure": {"cell": {"a": 9.725, "b": 5.238, "c": 5.763, "beta": 90.92}, "sites": [["Rb", "2a", 0, 0, 0], ["Cu", "4f", 0.25, 0.25, 0.5], ["Au", "2d", 0, 0.5, 0.5], ["S", "4i", 0.3228, 0, 0.7738]], "relaxed_in": "r²SCAN+rVV10", "starting_structure": "a guess, made by putting other elements into another crystal's structure, and relaxing or resizing it with learned potentials"}, "ground_state": {"method": "r²SCAN+rVV10", "program": "dft", "energy_above_hull_meV_per_atom": 39, "band_gap_eV": 1.38, "band_gap_with_spin_orbit_eV": 1.31, "magnetic_order": "none"}, "run_times": {"this_property": ["HSE06 single point with band energies, 2 runs (6 atoms): 7 s (36 k-points, bands at 1 k-point) and 18 s (5×5×5 k-mesh, bands at 3 k-points) on 16 vCPUs (AMD EPYC).", "HSE06+SOC single point with band energies (6 atoms, 36 k-points, bands at 1 k-point): 29 s on 16 vCPUs (AMD EPYC).", "Together these used 14 vCPU-minutes."]}}